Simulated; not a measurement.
{"series": "Selective deposition: HfCl₄ [hafnium tetrachloride] on a layer of each inhibitor on wurtzite CoO(0001) with 5.7 bridging OH per nm² (a model of cobalt's native oxide)", "what_changes": "the inhibitor", "about": "These values are gathered from the members' own records, and the series may have further members that aren't given here. A pair of members is compared in the methods that have both. The methods disagree on it if two put it in opposite orders, each by more than any stated margin, and it's otherwise too close to tell if one is within that margin. Signs are counted likewise. A percentage is null where the mean size is within the margin. Agreement between methods doesn't show that they're right.", "quantities": [{"quantity": "the whole precursor's adsorption energy on the full layer, in eV", "methods_and_checks": ["Plane-wave PAW DFT on slabs in the DFT code. Learned potentials proposed the structures, r²SCAN+rVV10 converged them, and any other method is a single point on those. Energies have no zero-point terms. Each member has the fastest of its searched reactions, by transition-state theory at 250 °C and 10 Pa, so the sort can change along the series. A product can fall back until its by-product leaves, or until a further step uses it up, which is assumed to take a second. An H atom that splits off an arriving molecule on a metal is assumed not to return. The layer is one packing in a small periodic cell, on an ideal slab, and a missing molecule repeats in every cell. A real layer has a range of gaps, and boundaries and dirt, and can spread aside to make room. A co-reactant can also change it, as by hydrolysing a silane's remaining ligands. So these numbers don't say whether a real film grows. No barrier in a layer has been checked against a measurement. Forty cases on layers were searched again, from another seed and with twice the effort. In r²SCAN+rVV10, 76 bound states moved by 0.06 eV on average (5% of the binding), and three were lower by 0.2 to 0.9 eV. 126 reactions' tops moved by 0.15 eV (13% of their mean distance from the gas's level): 12 were lower by 0.2 to 1.3 eV, and 14 higher by 0.2 to 1.0. So the fastest rate at 250 °C moved over a hundredfold on 17 of 75 faces. Both searches share their potentials and their rules for sites, and can miss the same path. These are calculated steps on ideal slabs, and no forecast of whether or where a film grows, even where the methods agree. A rule that we built on such steps called 22 of 50 published cases of selective deposition rightly (44%), where always saying “no selectivity” gets 25. On the cobalt oxide, rev-vdW-DF2 and optB88-vdW nearly close the slab's gap (to 0.1 and 0.2 eV, against 0.9 in r²SCAN+rVV10 and 2.6 in HSE06-D3(BJ)), so their values there deserve less trust. For two layers' loss by heat they put the products 0.4 to 1.1 eV (18 to 36%) below r²SCAN+rVV10's, where HSE06-D3(BJ) put them 0.3 eV above."], "members": [{"member": "BuSH [butanethiol]", "r²SCAN+rVV10": -0.33, "rev-vdW-DF2": -0.28, "optB88-vdW": -0.43, "HSE06-D3(BJ)": -0.37}, {"member": "Si(nPr)(OMe)₃ [trimethoxy(propyl)silane]", "r²SCAN+rVV10": -1.19, "rev-vdW-DF2": -0.99, "optB88-vdW": -1.26, "HSE06-D3(BJ)": -1.17}, {"member": "SiMe₂(NMe₂)₂ [bis(dimethylamino)dimethylsilane]", "r²SCAN+rVV10": -0.39, "rev-vdW-DF2": -0.33, "optB88-vdW": -0.49, "HSE06-D3(BJ)": -0.46}, {"member": "aniline", "r²SCAN+rVV10": -2.47, "rev-vdW-DF2": -2.31, "optB88-vdW": -2.56, "HSE06-D3(BJ)": -2.67}]}, {"quantity": "the energy of the fastest reaction's top on the full layer, from the reactants, in eV"}, {"quantity": "the whole precursor's adsorption energy on the layer with one molecule missing, in eV", "methods_and_checks": ["Plane-wave PAW DFT on slabs in the DFT code. Learned potentials proposed the structures, r²SCAN+rVV10 converged them, and any other method is a single point on those. Energies have no zero-point terms. Each member has the fastest of its searched reactions, by transition-state theory at 250 °C and 10 Pa, so the sort can change along the series. A product can fall back until its by-product leaves, or until a further step uses it up, which is assumed to take a second. An H atom that splits off an arriving molecule on a metal is assumed not to return. The layer is one packing in a small periodic cell, on an ideal slab, and a missing molecule repeats in every cell. A real layer has a range of gaps, and boundaries and dirt, and can spread aside to make room. A co-reactant can also change it, as by hydrolysing a silane's remaining ligands. So these numbers don't say whether a real film grows. No barrier in a layer has been checked against a measurement. Forty cases on layers were searched again, from another seed and with twice the effort. In r²SCAN+rVV10, 76 bound states moved by 0.06 eV on average (5% of the binding), and three were lower by 0.2 to 0.9 eV. 126 reactions' tops moved by 0.15 eV (13% of their mean distance from the gas's level): 12 were lower by 0.2 to 1.3 eV, and 14 higher by 0.2 to 1.0. So the fastest rate at 250 °C moved over a hundredfold on 17 of 75 faces. Both searches share their potentials and their rules for sites, and can miss the same path. These are calculated steps on ideal slabs, and no forecast of whether or where a film grows, even where the methods agree. A rule that we built on such steps called 22 of 50 published cases of selective deposition rightly (44%), where always saying “no selectivity” gets 25. On the cobalt oxide, rev-vdW-DF2 and optB88-vdW nearly close the slab's gap (to 0.1 and 0.2 eV, against 0.9 in r²SCAN+rVV10 and 2.6 in HSE06-D3(BJ)), so their values there deserve less trust. For two layers' loss by heat they put the products 0.4 to 1.1 eV (18 to 36%) below r²SCAN+rVV10's, where HSE06-D3(BJ) put them 0.3 eV above."], "members": [{"member": "BuSH [butanethiol]", "r²SCAN+rVV10": -1.27, "rev-vdW-DF2": -0.77, "optB88-vdW": -1.04, "HSE06-D3(BJ)": -1.55}, {"member": "Si(nPr)(OMe)₃ [trimethoxy(propyl)silane]", "r²SCAN+rVV10": -3.38, "rev-vdW-DF2": -2.87, "optB88-vdW": -3.2, "HSE06-D3(BJ)": -3.54}, {"member": "SiMe₂(NMe₂)₂ [bis(dimethylamino)dimethylsilane]", "r²SCAN+rVV10": -3.26, "rev-vdW-DF2": -2.93, "optB88-vdW": -3.19, "HSE06-D3(BJ)": -3.54}, {"member": "aniline", "r²SCAN+rVV10": -2.74, "rev-vdW-DF2": -2.37, "optB88-vdW": -2.64, "HSE06-D3(BJ)": -2.94}]}, {"quantity": "the energy of the fastest reaction's top on the layer with one molecule missing, from the reactants, in eV"}]}